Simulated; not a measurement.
{"series": "Guests on sites of Al at the antiphase boundary on (1 1 0), with a shift of 1/2[1 -1 1] in B2 RhAl", "what_changes": "the guest", "about": "These values are gathered from the members' own records, and the series may have further members that aren't given here. A pair of members is compared in the methods that have both. The methods disagree on it if two put it in opposite orders, each by more than any stated margin, and it's otherwise too close to tell if one is within that margin. Signs are counted likewise. A percentage is null where the mean size is within the margin. Agreement between methods doesn't show that they're right.", "quantities": [{"quantity": "the segregation energy on the site nearest the fault's middle, in eV", "methods_and_checks": ["Each energy is against a site far from the fault, and is negative where the fault binds the guest. r²SCAN relaxed a member in the DFT code, with plane waves and PAW, and any other functional is a single point on that structure, scaled to its own volume but for HSE06 and TASK. These segregation energies haven't been checked against measurements."], "members": [{"member": "a vacancy of Al", "note": "The two farthest sites differ by 0.043 eV, or 4% of the largest energy near the fault, so the reference is that uncertain.", "r2SCAN": 1.183, "PBEsol": 1.156, "RPBE": 1.086}, {"member": "Mg on a site of Al", "r2SCAN": 0.448, "PBEsol": 0.426, "RPBE": 0.395}, {"member": "Si on a site of Al", "r2SCAN": -0.703, "PBEsol": -0.653, "RPBE": -0.625}, {"member": "Sc on a site of Al", "r2SCAN": -0.075, "PBEsol": -0.027, "RPBE": -0.042}, {"member": "Ti on a site of Al", "r2SCAN": -0.376, "PBEsol": -0.32, "RPBE": -0.3}, {"member": "V on a site of Al", "note": "The guest's moment differs by over 1 μB between sites, so their energies are of unlike magnetic states.", "r2SCAN": -0.326, "PBEsol": -0.616, "RPBE": -0.478}, {"member": "Cr on a site of Al", "r2SCAN": 0.097, "PBEsol": 0.059, "RPBE": 0.102}, {"member": "Mn on a site of Al", "r2SCAN": 0.263, "PBEsol": 0.23, "RPBE": 0.235}, {"member": "Fe on a site of Al", "r2SCAN": 0.047, "PBEsol": 0.068, "RPBE": 0.086}, {"member": "Co on a site of Al", "note": "In RPBE the DFT code warned of changed_orbitals.", "r2SCAN": 0.331, "PBEsol": 0.201, "RPBE": 0.238}, {"member": "Ni on a site of Al", "note": "In PBEsol the largest moments at the main sites are 0, 0, 0 and 0 μB, unlike r²SCAN's, so its energies are of another magnetic state. In RPBE the largest moments at the main sites are 0, 0.38, 0.25 and 0.39 μB, unlike r²SCAN's, so its energies are of another magnetic state.", "r2SCAN": 0.333, "PBEsol": 0.454, "RPBE": 0.417}, {"member": "Cu on a site of Al", "r2SCAN": 0.581, "PBEsol": 0.557, "RPBE": 0.52}, {"member": "Ga on a site of Al", "r2SCAN": -0.224, "PBEsol": -0.213, "RPBE": -0.218}, {"member": "Ge on a site of Al", "r2SCAN": -0.96, "PBEsol": -0.893, "RPBE": -0.864}, {"member": "Zr on a site of Al", "r2SCAN": -0.691, "PBEsol": -0.593, "RPBE": -0.558}, {"member": "Nb on a site of Al", "r2SCAN": -1.022, "PBEsol": -0.924, "RPBE": -0.852}, {"member": "Mo on a site of Al", "note": "The guest's moment differs by over 1 μB between sites, so their energies are of unlike magnetic states.", "r2SCAN": -1.081, "PBEsol": -1.184, "RPBE": -1.013}, {"member": "Ru on a site of Al", "note": "In PBEsol the largest moments at the main sites are 0.91, 0 and 0.97 μB, unlike r²SCAN's, so its energies are of another magnetic state.", "r2SCAN": -0.524, "PBEsol": -0.632, "RPBE": -0.542}, {"member": "Pd on a site of Al", "note": "The two farthest sites differ by 0.040 eV, or 8% of the largest energy near the fault, so the reference is that uncertain.", "r2SCAN": 0.143, "PBEsol": 0.176, "RPBE": 0.176}, {"member": "Ta on a site of Al", "r2SCAN": -0.987, "PBEsol": -0.895, "RPBE": -0.829}, {"member": "W on a site of Al", "r2SCAN": -1.393, "PBEsol": -1.307, "RPBE": -1.194}, {"member": "Pt on a site of Al", "note": "The two farthest sites differ by 0.039 eV, or 12% of the largest energy near the fault, so the reference is that uncertain.", "r2SCAN": -0.256, "PBEsol": -0.18, "RPBE": -0.153}], "agreement": {"margin": 0.01, "all methods": {"on_each_member's_sign": {"agree": 22, "disagree": 0}, "on_each_pair's_order": {"agree": 221, "disagree": 8, "too_close_to_tell": 2}}, "PBEsol against r2SCAN": {"on_each_member's_sign": {"agree": 22, "disagree": 0}, "on_each_pair's_order": {"agree": 222, "disagree": 6, "too_close_to_tell": 3}, "mean_difference": 0.00373, "mean_absolute_difference_as_percent_of_the_mean_size": 13.6, "mean_absolute_difference_in_changes_between_members_as_percent_of_their_mean_size": 14.0}, "RPBE against r2SCAN": {"on_each_member's_sign": {"agree": 22, "disagree": 0}, "on_each_pair's_order": {"agree": 224, "disagree": 5, "too_close_to_tell": 2}, "mean_difference": 0.0354, "mean_absolute_difference_as_percent_of_the_mean_size": 14.8, "mean_absolute_difference_in_changes_between_members_as_percent_of_their_mean_size": 14.4}}}, {"quantity": "the segregation energy on the next site, 3.2 Å from the fault's middle, in eV", "methods_and_checks": ["Each energy is against a site far from the fault, and is negative where the fault binds the guest. r²SCAN relaxed a member in the DFT code, with plane waves and PAW, and any other functional is a single point on that structure, scaled to its own volume but for HSE06 and TASK. These segregation energies haven't been checked against measurements."], "members": [{"member": "a vacancy of Al", "note": "The two farthest sites differ by 0.043 eV, or 4% of the largest energy near the fault, so the reference is that uncertain.", "r2SCAN": 0.999, "PBEsol": 0.951, "RPBE": 0.905}, {"member": "Mg on a site of Al", "r2SCAN": 0.413, "PBEsol": 0.393, "RPBE": 0.371}, {"member": "Si on a site of Al", "r2SCAN": -0.45, "PBEsol": -0.421, "RPBE": -0.395}, {"member": "Sc on a site of Al", "r2SCAN": 0.087, "PBEsol": 0.093, "RPBE": 0.086}, {"member": "Ti on a site of Al", "r2SCAN": -0.271, "PBEsol": -0.25, "RPBE": -0.23}, {"member": "V on a site of Al", "note": "The guest's moment differs by over 1 μB between sites, so their energies are of unlike magnetic states.", "r2SCAN": -0.157, "PBEsol": -0.445, "RPBE": -0.326}, {"member": "Cr on a site of Al", "r2SCAN": 0.118, "PBEsol": 0.022, "RPBE": 0.082}, {"member": "Mn on a site of Al", "r2SCAN": 0.267, "PBEsol": 0.178, "RPBE": 0.212}, {"member": "Fe on a site of Al", "r2SCAN": 0.053, "PBEsol": 0.05, "RPBE": 0.074}, {"member": "Co on a site of Al", "note": "In RPBE the DFT code warned of changed_orbitals.", "r2SCAN": 0.292, "PBEsol": 0.214, "RPBE": 0.271}, {"member": "Ni on a site of Al", "note": "In PBEsol the largest moments at the main sites are 0, 0, 0 and 0 μB, unlike r²SCAN's, so its energies are of another magnetic state. In RPBE the largest moments at the main sites are 0, 0.38, 0.25 and 0.39 μB, unlike r²SCAN's, so its energies are of another magnetic state.", "r2SCAN": 0.339, "PBEsol": 0.362, "RPBE": 0.365}, {"member": "Cu on a site of Al", "r2SCAN": 0.511, "PBEsol": 0.473, "RPBE": 0.468}, {"member": "Ga on a site of Al", "r2SCAN": -0.047, "PBEsol": -0.046, "RPBE": -0.04}, {"member": "Ge on a site of Al", "r2SCAN": -0.455, "PBEsol": -0.427, "RPBE": -0.398}, {"member": "Zr on a site of Al", "r2SCAN": -0.297, "PBEsol": -0.27, "RPBE": -0.253}, {"member": "Nb on a site of Al", "r2SCAN": -0.626, "PBEsol": -0.585, "RPBE": -0.541}, {"member": "Mo on a site of Al", "note": "The guest's moment differs by over 1 μB between sites, so their energies are of unlike magnetic states.", "r2SCAN": -0.501, "PBEsol": -0.649, "RPBE": -0.52}, {"member": "Ru on a site of Al", "note": "In PBEsol the largest moments at the main sites are 0.91, 0 and 0.97 μB, unlike r²SCAN's, so its energies are of another magnetic state.", "r2SCAN": -0.12, "PBEsol": -0.131, "RPBE": -0.092}, {"member": "Pd on a site of Al", "note": "The two farthest sites differ by 0.040 eV, or 8% of the largest energy near the fault, so the reference is that uncertain.", "r2SCAN": 0.473, "PBEsol": 0.425, "RPBE": 0.447}, {"member": "Ta on a site of Al", "r2SCAN": -0.653, "PBEsol": -0.61, "RPBE": -0.568}, {"member": "W on a site of Al", "r2SCAN": -0.902, "PBEsol": -0.854, "RPBE": -0.785}, {"member": "Pt on a site of Al", "note": "The two farthest sites differ by 0.039 eV, or 12% of the largest energy near the fault, so the reference is that uncertain.", "r2SCAN": 0.262, "PBEsol": 0.225, "RPBE": 0.263}], "agreement": {"margin": 0.01, "all methods": {"on_each_member's_sign": {"agree": 22, "disagree": 0}, "on_each_pair's_order": {"agree": 219, "disagree": 9, "too_close_to_tell": 3}}, "PBEsol against r2SCAN": {"on_each_member's_sign": {"agree": 22, "disagree": 0}, "on_each_pair's_order": {"agree": 220, "disagree": 9, "too_close_to_tell": 2}, "mean_difference": -0.029, "mean_absolute_difference_as_percent_of_the_mean_size": 14.1, "mean_absolute_difference_in_changes_between_members_as_percent_of_their_mean_size": 14.8}, "RPBE against r2SCAN": {"on_each_member's_sign": {"agree": 22, "disagree": 0}, "on_each_pair's_order": {"agree": 223, "disagree": 2, "too_close_to_tell": 6}, "mean_difference": 0.00277, "mean_absolute_difference_as_percent_of_the_mean_size": 12.9, "mean_absolute_difference_in_changes_between_members_as_percent_of_their_mean_size": 13.5}}}]}